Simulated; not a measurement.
{"material": "P-4m2 InGaSb₂(112) [zincblende (110)] on I4₁/amd ZrSiO₄(110)", "family": "junctions of semiconductors and insulators", "design": {"substrate": "ZrSiO4", "film": "InGaSb2", "fit": 1}, "method": "One abrupt interface between two stoichiometric slabs in vacuum, at 0 K, with the film strained to the substrate. Indices are on the axes of each space group's standard setting. Each crystal was relaxed beforehand in r²SCAN+rVV10 in VASP. The learned potential PET-MAD ranked its faces and endings, and with D3 chose the arrangement, and but for magnetic metals and some other magnets set the film's thinning and inner displacements and each slab's far face, which DFT holds as they are. r²SCAN+rVV10 in our DFT code (PAW, 480 eV, dipole correction) relaxed up to 6 Å on each side of the interface, and the same atoms of each slab alone, for up to three pairs of endings. The values are those of the pair with the highest work of separation less the cost of its two cuts, which is the potential's less what the bare slabs gain in DFT. Band edges are those of the unstrained bulk crystals in HSE06, plus any spin–orbit shift from r²SCAN in VASP, lined up by the atoms' potentials in each slab's middle, and followed to the interface along any field there.", "check_against_measurements": {"summary": "The valence offsets were compared with published measurements on 103 pairs, whatever face was measured, and the conduction offsets on 40, many of them derived from measured gaps. They were 0.91 and 0.93 eV off (root mean square). Half of the valence offsets were within 0.38 eV, but 19 missed by over 1 eV, and the worst by 3.9 eV. Sorted afterwards, those with a face that is said to be made neutral by a partly filled plane, or with a warning of a field, did no better than predicting no change, and those with a gap of over 6 eV were about 1.2 eV off. The work and the dipole are unchecked. About a fifth of the library was added after this comparison: most of its magnets, ordered alloys and semimetals, every crystal of over 24 atoms, and those with Pr, Nd or a noble gas.", "properties": {"valence offset": {"bar": "missed, with a mean error in a change of 0.92 eV, against a bar of 0.35 and 1.76 for predicting no change", "least_change_taken_as_resolved": "0.95 eV"}, "conduction offset": {"bar": "missed, with a mean error in a change of 0.70 eV, against a bar of 0.35 and 1.42 for predicting no change", "least_change_taken_as_resolved": "0.95 eV"}}}, "warnings": ["InGaSb₂ is a small ordered cell, which stands for a crystal whose mixed atoms are usually disordered. Its gap and band edges may differ from a random one's by a few tenths of an eV.", "Nothing tests how far the two crystals would react in time, or whether this interface could be grown. Other faces, endings or oxygen contents can give very different values."], "caution": "Some of these results are doubtful; see the notes after them.", "substrate": {"formula": "ZrSiO4", "space_group": "I4_1/amd", "lattice_lengths_A": [6.605, 6.605, 5.99], "face": "(110)", "cells_in_the_ending": 1, "outer_planes_before_relaxing": "O₂, ZrSi at 0.9 Å, O₂ at 1.7 Å, O₂ at 2.3 Å", "on_the_relaxed_bare_face": "each element's outermost atom lies at a depth of 0.0 Å for O, 0.8 Å for Si and 1.0 Å for Zr", "hse06_gap_eV": 6.49, "r2scan_rvv10_gap_without_spin_orbit_coupling_eV": 5.27, "spin_orbit_coupling_included": true, "bare_ionisation_energy_eV": 9.27, "bare_electron_affinity_eV": 2.78}, "film": {"formula": "InGaSb2", "space_group": "P-4m2", "lattice_lengths_A": [4.445, 4.445, 6.388], "face": "(112)", "cells_in_the_ending": 1, "outer_planes_before_relaxing": "InGaSb₂, InGaSb₂ at 2.3 Å", "on_the_relaxed_bare_face": "each element's outermost atom lies at a depth of 0.0 Å for Sb, 0.8 Å for In and 0.9 Å for Ga", "note": "The lattice lengths are the unstrained crystal's, and the bare levels the strained film's.", "hse06_gap_eV": 0.11, "r2scan_rvv10_gap_without_spin_orbit_coupling_eV": 0.06, "spin_orbit_coupling_included": true, "bare_ionisation_energy_eV": 4.49, "bare_electron_affinity_eV": 4.38}, "fit": "1 cell of InGaSb₂(112) on 2 of ZrSiO₄(110), with [1-10] along [001], in 56.0 Å² and 136 atoms; the film is strained by +4.2% and −4.7% in the plane and +1.0% along its normal", "values": {"valence_offset_eV": 4.8, "conduction_offset_eV": -1.58, "work_of_separation_J_per_m2": 0.43, "shortest_distance_across_A": 2.06, "interface_dipole_eV": 0.02, "alignment": "straddling (type I), with the lower conduction edge in InGaSb₂ and the higher valence edge in InGaSb₂"}, "standard_errors": {}, "definitions": {"valence_offset_eV": "The film's valence edge less the substrate's.", "conduction_offset_eV": "The film's conduction edge less the substrate's.", "work_of_separation_J_per_m2": "The energy to part the interface into two relaxed slabs, with the film still strained.", "shortest_distance_across_A": "The shortest distance between an atom of the substrate and one of the film.", "interface_dipole_eV": "How far joining raises the film's levels against the substrate's, from where a common vacuum level puts them."}, "search": ["the learned potential PET-MAD, with D3's dispersion, relaxed 32 placings, and has a work of separation of 0.48 J/m² for this one", "ZrSiO₄ ends, before relaxing and in one cell of its face, in O₂, ZrSi at 0.9 Å, O₂ at 1.7 Å, O₂ at 2.3 Å", "InGaSb₂ ends, before relaxing and in one cell of its face, in InGaSb₂, InGaSb₂ at 2.3 Å", "InGaSb₂'s indices are on its ordered cell's axes, and its (112) is the (110) face of its parent zincblende"], "other_endings": [], "bonding": "shortest distance across 2.06 Å (Ga–O, the film's atom first); contacts within 1.17 times their covalent radii and 0.7 Å of both atoms' shortest: Ga–O 1.8 per nm² at 2.06 Å, In–O 1.8 per nm² at 2.34 Å, Sb–Zr 3.6 per nm² at 3.21–3.62 Å", "structure": {"cell_A": [[3.233, 5.042, 0.0], [-7.864, 5.042, 0.0], [0.0, 0.0, 53.76]], "symbols": "O O Zr Si O O O O Zr Si O O O O Zr Si O O O O Zr Si O O O O Zr Si O O O O Zr Si O O O O Zr Si O O O O Zr Si O O O O Zr Si O O O O Zr Si O O O O Zr Si O O O O Zr Si O O O O Zr Si O O O O Zr Si O O O O Zr Si O O O O Zr Si O O Sb In Ga Sb Sb In Ga Sb Sb In Ga Sb Sb In Ga Sb Sb In Ga Sb Sb In Ga Sb Sb In Ga Sb Sb In Ga Sb Sb In Ga Sb Sb In Ga Sb", "substrate_atoms": 96, "positions_from_the_learned_potential_A": [[-3.67, 6.14, 6.53], [-0.95, 3.94, 6.51], [0.46, 5.04, 7.56], [-1.16, 2.52, 7.32], [-4.83, 7.28, 8.26], [0.18, 2.82, 8.27], [-6.54, 5.46, 8.96], [1.9, 4.63, 8.97], [1.62, 2.52, 9.79], [-2.32, 5.04, 9.82], [-0.14, 1.36, 10.68], [-4.49, 8.72, 10.67], [0.6, 3.68, 11.27], [-5.23, 6.41, 11.27], [-1.16, 2.52, 12.14], [0.46, 5.04, 12.14], [-0.85, 4.6, 13.0], [-3.79, 5.48, 13.0], [-4.94, 8.0, 13.61], [0.31, 2.08, 13.61], [-2.32, 5.04, 14.47], [1.62, 2.52, 14.47], [1.47, 3.89, 15.33], [-6.1, 6.2, 15.33], [-3.33, 6.2, 15.95], [-1.3, 3.89, 15.95], [-5.09, 5.04, 16.81], [-1.16, 2.52, 16.81], [-4.78, 7.12, 17.67], [0.15, 2.96, 17.67], [-6.56, 5.48, 18.28], [1.93, 4.6, 18.28], [1.62, 2.52, 19.14], [-2.32, 5.04, 19.14], [-0.14, 1.36, 20.04], [-4.49, 8.72, 20.03], [0.58, 3.7, 20.65], [-5.21, 6.39, 20.61], [-1.18, 2.55, 21.49], [0.42, 5.06, 21.51], [-0.87, 4.64, 22.41], [-3.77, 5.44, 22.34], [-4.91, 7.91, 22.94], [0.3, 2.22, 22.98], [-7.81, 5.09, 23.65], [-6.21, 7.56, 23.89], [1.91, 3.92, 24.77], [-6.38, 6.15, 24.71], [-1.35, 1.09, 6.53], [-3.26, 8.98, 6.51], [-5.09, 5.04, 7.56], [-3.47, 7.56, 7.32], [-2.51, 2.24, 8.26], [-2.13, 7.86, 8.27], [-0.99, 5.46, 8.96], [-3.65, 4.63, 8.97], [-3.93, 2.52, 9.79], [3.23, 5.04, 9.82], [-2.45, 6.4, 10.68], [-2.18, 3.68, 10.67], [-4.95, 3.68, 11.27], [0.32, 6.41, 11.27], [-3.47, 7.56, 12.14], [-5.09, 5.04, 12.14], [-6.39, 4.6, 13.0], [1.76, 5.48, 13.0], [-2.63, 2.96, 13.61], [-2.0, 7.12, 13.61], [-4.63, 10.08, 14.47], [-0.7, 7.56, 14.47], [-4.08, 3.89, 15.33], [-0.55, 6.2, 15.33], [-1.01, 1.15, 15.95], [-3.62, 8.93, 15.95], [0.46, 5.04, 16.81], [-3.47, 7.56, 16.81], [-2.46, 2.08, 17.67], [-2.17, 8.0, 17.67], [-1.01, 5.48, 18.28], [-3.62, 4.6, 18.28], [-0.7, 7.56, 19.14], [-4.63, 10.08, 19.14], [-2.45, 6.4, 20.02], [-2.18, 3.69, 20.04], [-4.94, 3.65, 20.63], [0.3, 6.43, 20.66], [-3.45, 7.53, 21.47], [-5.06, 5.03, 21.45], [-6.37, 4.61, 22.32], [1.75, 5.49, 22.37], [-2.6, 2.86, 23.05], [-2.04, 7.14, 23.03], [-2.43, 5.0, 23.84], [-0.73, 7.56, 23.94], [-3.97, 3.92, 24.72], [-0.76, 6.2, 24.88], [2.96, 4.97, 47.25], [-5.43, 4.57, 46.45], [-1.5, 2.12, 46.36], [-0.84, 7.19, 47.09], [-0.46, 3.83, 44.66], [2.38, 3.76, 44.73], [-1.57, 6.29, 44.69], [-4.26, 6.24, 44.54], [-0.83, 7.56, 42.44], [-1.24, 2.43, 42.37], [-5.15, 4.98, 42.37], [-4.61, 9.98, 42.3], [-4.38, 6.28, 40.17], [-1.56, 6.19, 40.11], [-5.47, 8.75, 40.11], [-0.3, 3.66, 40.04], [3.16, 5.0, 37.91], [-5.11, 4.91, 37.85], [-1.16, 2.42, 37.84], [-0.62, 7.42, 37.78], [-0.39, 3.72, 35.65], [-5.43, 8.67, 35.58], [-1.47, 6.18, 35.58], [-4.17, 6.14, 35.52], [-0.71, 7.48, 33.39], [-1.11, 2.35, 33.32], [-5.03, 4.9, 33.32], [-4.48, 9.9, 33.25], [-4.35, 6.12, 31.04], [-1.54, 6.12, 31.09], [-5.29, 8.64, 31.06], [-0.14, 3.65, 31.05], [-7.78, 5.01, 28.93], [-4.93, 4.91, 28.49], [-1.1, 2.37, 28.96], [-0.51, 7.39, 28.82], [-0.72, 3.28, 26.57], [2.05, 3.44, 27.0], [-1.25, 5.87, 26.81], [-3.83, 6.43, 26.4]], "relaxed_positions_A": [[-3.67, 6.14, 6.53], [-0.95, 3.94, 6.51], [0.46, 5.04, 7.56], [-1.16, 2.52, 7.32], [-4.83, 7.28, 8.26], [0.18, 2.82, 8.27], [-6.54, 5.46, 8.96], [1.9, 4.63, 8.97], [1.62, 2.52, 9.79], [-2.32, 5.04, 9.82], [-0.14, 1.36, 10.68], [-4.49, 8.72, 10.67], [0.6, 3.68, 11.27], [-5.23, 6.41, 11.27], [-1.16, 2.52, 12.14], [0.46, 5.04, 12.14], [-0.85, 4.6, 13.0], [-3.79, 5.48, 13.0], [-4.94, 8.0, 13.61], [0.31, 2.08, 13.61], [-2.32, 5.04, 14.47], [1.62, 2.52, 14.47], [1.47, 3.89, 15.33], [-6.1, 6.2, 15.33], [-3.33, 6.2, 15.95], [-1.3, 3.89, 15.95], [-5.09, 5.04, 16.81], [-1.16, 2.52, 16.81], [-4.78, 7.12, 17.67], [0.15, 2.96, 17.67], [-6.56, 5.48, 18.28], [1.93, 4.6, 18.28], [1.62, 2.52, 19.14], [-2.32, 5.04, 19.14], [-0.14, 1.37, 20.01], [-4.48, 8.72, 20.01], [0.58, 3.7, 20.61], [-5.22, 6.39, 20.59], [-1.18, 2.55, 21.49], [0.42, 5.05, 21.5], [-0.87, 4.62, 22.39], [-3.76, 5.44, 22.31], [-4.91, 7.9, 22.93], [0.31, 2.2, 22.95], [-7.81, 5.08, 23.65], [-6.22, 7.56, 23.88], [1.86, 3.95, 24.72], [-6.4, 6.15, 24.69], [-1.35, 1.09, 6.53], [-3.26, 8.98, 6.51], [-5.09, 5.04, 7.56], [-3.47, 7.56, 7.32], [-2.51, 2.24, 8.26], [-2.13, 7.86, 8.27], [-0.99, 5.46, 8.96], [-3.65, 4.63, 8.97], [-3.93, 2.52, 9.79], [3.23, 5.04, 9.82], [-2.45, 6.4, 10.68], [-2.18, 3.68, 10.67], [-4.95, 3.68, 11.27], [0.32, 6.41, 11.27], [-3.47, 7.56, 12.14], [-5.09, 5.04, 12.14], [-6.39, 4.6, 13.0], [1.76, 5.48, 13.0], [-2.63, 2.96, 13.61], [-2.0, 7.12, 13.61], [-4.63, 10.08, 14.47], [-0.7, 7.56, 14.47], [-4.08, 3.89, 15.33], [-0.55, 6.2, 15.33], [-1.01, 1.15, 15.95], [-3.62, 8.93, 15.95], [0.46, 5.04, 16.81], [-3.47, 7.56, 16.81], [-2.46, 2.08, 17.67], [-2.17, 8.0, 17.67], [-1.01, 5.48, 18.28], [-3.62, 4.6, 18.28], [-0.7, 7.56, 19.14], [-4.63, 10.08, 19.14], [-2.46, 6.41, 20.0], [-2.18, 3.68, 20.01], [-4.94, 3.66, 20.61], [0.29, 6.42, 20.63], [-3.45, 7.53, 21.48], [-5.07, 5.03, 21.44], [-6.38, 4.59, 22.3], [1.77, 5.49, 22.32], [-2.6, 2.84, 23.03], [-2.03, 7.14, 23.0], [-2.43, 5.0, 23.85], [-0.73, 7.54, 23.92], [-3.98, 3.91, 24.69], [-0.77, 6.19, 24.85], [3.01, 5.06, 47.23], [-5.38, 4.66, 46.43], [-1.45, 2.21, 46.34], [-0.79, 7.28, 47.07], [-0.41, 3.92, 44.64], [2.43, 3.85, 44.71], [-1.51, 6.37, 44.67], [-4.21, 6.33, 44.52], [-0.78, 7.65, 42.42], [-1.19, 2.51, 42.35], [-5.1, 5.07, 42.35], [-4.56, 10.07, 42.28], [-4.33, 6.37, 40.15], [-1.51, 6.28, 40.09], [-5.42, 8.83, 40.09], [-0.25, 3.75, 40.02], [3.21, 5.09, 37.89], [-5.06, 5.0, 37.82], [-1.1, 2.51, 37.82], [-0.56, 7.51, 37.76], [-0.34, 3.81, 35.63], [-5.38, 8.76, 35.56], [-1.42, 6.27, 35.56], [-4.11, 6.23, 35.49], [-0.65, 7.57, 33.37], [-1.06, 2.43, 33.3], [-4.97, 4.99, 33.3], [-4.43, 9.99, 33.23], [-4.34, 6.19, 30.99], [-1.54, 6.22, 31.08], [-5.24, 8.72, 31.05], [-0.07, 3.78, 31.04], [-7.75, 5.08, 28.89], [-4.9, 4.98, 28.41], [-1.06, 2.45, 29.01], [-0.45, 7.48, 28.84], [-0.72, 3.35, 26.58], [2.06, 3.47, 27.0], [-1.21, 5.95, 26.85], [-3.76, 6.53, 26.35]], "largest_force_eV_per_A": 0.072}, "notes_on_the_results": {"warnings": ["r²SCAN inverts InGaSb₂'s bands, at least with spin–orbit coupling, so its shifts are those of its p and s levels at Γ, which were told apart once beforehand. Its edges are less sure for that."]}, "run_times": ["structure search with the learned potential PET-MAD and D3 (136 atoms): 377 s on 16 vCPUs (AMD EPYC).", "r²SCAN+rVV10 potentials and edges of a bulk crystal in our DFT code, 2 runs (4 to 12 atoms): 4 to 5 s each on 16 vCPUs (AMD EPYC).", "HSE06 band edges of a bulk crystal in our DFT code, 2 runs (4 to 12 atoms): 6 to 9 s each on 16 vCPUs (AMD EPYC).", "r²SCAN+rVV10 relaxation of a slab in our DFT code, 3 runs (40 to 136 atoms): 66 to 1,470 s each on 16 vCPUs (AMD EPYC, Intel Xeon).", "r²SCAN+rVV10 single point of a slab in our DFT code, 3 runs (40 to 136 atoms): 17 to 152 s each on 16 vCPUs (AMD EPYC, Intel Xeon)."]}